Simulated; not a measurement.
{"series": "Re clusters on bare wurtzite ZnO(10-10)", "what_changes": "the number of atoms", "about": "These values are gathered from the members' own records, and the series may have further members that aren't given here. A pair of members is compared in the methods that have both. The methods disagree on it if two put it in opposite orders, each by more than any stated margin, and it's otherwise too close to tell if one is within that margin. Signs are counted likewise. A percentage is null where the mean size is within the margin. Agreement between methods doesn't show that they're right.", "quantities": [{"quantity": "heaped less flat, for the whole cluster (positive if flat is lower), in eV", "methods_and_checks": ["Slab DFT in our DFT code, on the lowest flat and heaped clusters that a search with learned potentials and DFT found. Each semilocal method relaxed those, and any hybrid's or VASP's values are single points. A positive binding is a gain. One that breaks or much stretches a bond of the slab counts as reacted, and is used only where no other was found, or where most clusters react. A cluster is heaped if an atom sits on top of others, or stands over 1.2 Å above one and clearly further from the slab, so an upright one counts. Any other is called flat, and can be tilted, puckered or even three-dimensional. Either may be a saddle. This method missed our own marks against measurements. In r²SCAN+rVV10, dimers' binding on metals had a median error of 47% (0.09 eV; always guessing the measured median gives 34%), too strong in 6 of 14, with the right sign in 10 of 11 changes over 0.1 eV. Lone atoms' binding, nearly all on metals, had a median error of 26% (0.53 eV; always guessing the measured median gives 15%), too strong in 21 of 26, with the right sign in 48 of 62 changes over 0.1 eV. Whether the flat cluster of six is the lower gave the observed wetting in 50 of 59 pairs, and wrongly said 'wets' in 9 and 'does not wet' in 0, while guessing that metals alone are wetted gets 50. No nitride, silica or passivated face was among these. The search can miss a form's lowest cluster, and the slab, its mesh or a sheet's cell can be too small. A search of twice the effort from another seed, on 25 random pairs whose surface mostly stays intact, ended over 0.1 eV lower for 8 of 129 structures and as much higher for 1 (by at most 1.2 eV, or 11% of that one's binding against free atoms). It found 6 forms that the first hadn't, and missed 3. With a denser mesh (and a metal one layer thicker) or a wider sheet, the binding per atom of 12 clusters of four against free atoms moved by at most 0.09 eV (2%). Heaped less flat moved by at most 0.11 eV (10% of its mean size), but for one case whose new search missed the lowest heap, by 2.0 eV."], "members": [{"member": "2 atoms", "note": "A reacted structure lies 2.6 eV lower in r²SCAN+rVV10. Its own record lists doubts.", "r²SCAN+rVV10": 0.84, "HSE06+D3(BJ)": 1.05}, {"member": "3 atoms", "note": "A reacted structure lies 2.9 eV lower in r²SCAN+rVV10. Its own record lists doubts.", "r²SCAN+rVV10": 0.19, "PBEsol": -0.15, "rev-vdW-DF2": -0.17}, {"member": "4 atoms", "note": "A reacted structure lies 2.9 eV lower in r²SCAN+rVV10. Its own record lists doubts.", "r²SCAN+rVV10": 0.73, "HSE06+D3(BJ)": 1.12}, {"member": "5 atoms", "note": "Its flat form's atoms differ in height by 1.4 Å, so that form isn't a level layer. A reacted structure lies 2.3 eV lower in r²SCAN+rVV10. Its own record lists doubts.", "r²SCAN+rVV10": -1.09, "PBEsol": -1.89, "rev-vdW-DF2": -1.51}, {"member": "6 atoms", "note": "A reacted structure lies 2.7 eV lower in r²SCAN+rVV10. Its own record lists doubts.", "r²SCAN+rVV10": -0.75, "rev-vdW-DF2": -1.28, "HSE06+D3(BJ)": 0.08}], "agreement": {"margin": 0.05, "all methods": {"on_each_member's_sign": {"agree": 3, "disagree": 2}, "on_each_pair's_order": {"agree": 5, "disagree": 1}}, "HSE06+D3(BJ) against r²SCAN+rVV10": {"on_each_member's_sign": {"agree": 2, "disagree": 1}, "on_each_pair's_order": {"agree": 2, "disagree": 1}, "mean_difference": 0.477, "mean_absolute_difference_as_percent_of_the_mean_size": 61.6, "mean_absolute_difference_in_changes_between_members_as_percent_of_their_mean_size": 39.0}, "rev-vdW-DF2 against r²SCAN+rVV10": {"on_each_member's_sign": {"agree": 2, "disagree": 1}, "on_each_pair's_order": {"agree": 3, "disagree": 0}, "mean_difference": -0.437, "mean_absolute_difference_as_percent_of_the_mean_size": 64.5, "mean_absolute_difference_in_changes_between_members_as_percent_of_their_mean_size": 13.3}, "PBEsol against r²SCAN+rVV10": {"on_each_member's_sign": {"agree": 1, "disagree": 1}, "on_each_pair's_order": {"agree": 1, "disagree": 0}, "mean_difference": -0.57, "mean_absolute_difference_as_percent_of_the_mean_size": 89.1, "mean_absolute_difference_in_changes_between_members_as_percent_of_their_mean_size": 35.9}}}, {"quantity": "binding of the last atom, against a lone adatom, in eV", "methods_and_checks": ["Slab DFT in our DFT code, on the lowest flat and heaped clusters that a search with learned potentials and DFT found. Each semilocal method relaxed those, and any hybrid's or VASP's values are single points. A positive binding is a gain. One that breaks or much stretches a bond of the slab counts as reacted, and is used only where no other was found, or where most clusters react. A cluster is heaped if an atom sits on top of others, or stands over 1.2 Å above one and clearly further from the slab, so an upright one counts. Any other is called flat, and can be tilted, puckered or even three-dimensional. Either may be a saddle. This method missed our own marks against measurements. In r²SCAN+rVV10, dimers' binding on metals had a median error of 47% (0.09 eV; always guessing the measured median gives 34%), too strong in 6 of 14, with the right sign in 10 of 11 changes over 0.1 eV. Lone atoms' binding, nearly all on metals, had a median error of 26% (0.53 eV; always guessing the measured median gives 15%), too strong in 21 of 26, with the right sign in 48 of 62 changes over 0.1 eV. Whether the flat cluster of six is the lower gave the observed wetting in 50 of 59 pairs, and wrongly said 'wets' in 9 and 'does not wet' in 0, while guessing that metals alone are wetted gets 50. No nitride, silica or passivated face was among these. The search can miss a form's lowest cluster, and the slab, its mesh or a sheet's cell can be too small. A search of twice the effort from another seed, on 25 random pairs whose surface mostly stays intact, ended over 0.1 eV lower for 8 of 129 structures and as much higher for 1 (by at most 1.2 eV, or 11% of that one's binding against free atoms). It found 6 forms that the first hadn't, and missed 3. With a denser mesh (and a metal one layer thicker) or a wider sheet, the binding per atom of 12 clusters of four against free atoms moved by at most 0.09 eV (2%). Heaped less flat moved by at most 0.11 eV (10% of its mean size), but for one case whose new search missed the lowest heap, by 2.0 eV."], "members": [{"member": "2 atoms", "note": "A reacted structure lies 2.6 eV lower in r²SCAN+rVV10. Its own record lists doubts.", "r²SCAN+rVV10": 3.51, "rev-vdW-DF2": 4.55, "HSE06+D3(BJ)": 3.03}, {"member": "3 atoms", "note": "A reacted structure lies 2.9 eV lower in r²SCAN+rVV10. Its own record lists doubts.", "r²SCAN+rVV10": 2.83, "rev-vdW-DF2": 3.51}, {"member": "4 atoms", "note": "A reacted structure lies 2.9 eV lower in r²SCAN+rVV10. Its own record lists doubts.", "r²SCAN+rVV10": 4.26, "PBEsol": 5.53, "rev-vdW-DF2": 4.99}, {"member": "5 atoms", "note": "Its flat form's atoms differ in height by 1.4 Å, so that form isn't a level layer. A reacted structure lies 2.3 eV lower in r²SCAN+rVV10. Its own record lists doubts.", "r²SCAN+rVV10": 3.72, "PBEsol": 4.77, "rev-vdW-DF2": 4.27}, {"member": "6 atoms", "note": "A reacted structure lies 2.7 eV lower in r²SCAN+rVV10. Its own record lists doubts.", "r²SCAN+rVV10": 3.79, "PBEsol": 4.73, "rev-vdW-DF2": 4.35}], "agreement": {"margin": 0.05, "all methods": {"on_each_member's_sign": {"agree": 5, "disagree": 0}, "on_each_pair's_order": {"agree": 7, "disagree": 2, "too_close_to_tell": 1}}, "rev-vdW-DF2 against r²SCAN+rVV10": {"on_each_member's_sign": {"agree": 5, "disagree": 0}, "on_each_pair's_order": {"agree": 8, "disagree": 2}, "mean_difference": 0.712, "mean_absolute_difference_as_percent_of_the_mean_size": 19.7, "mean_absolute_difference_in_changes_between_members_as_percent_of_their_mean_size": 36.6}, "PBEsol against r²SCAN+rVV10": {"on_each_member's_sign": {"agree": 3, "disagree": 0}, "on_each_pair's_order": {"agree": 2, "disagree": 0, "too_close_to_tell": 1}, "mean_difference": 1.09, "mean_absolute_difference_as_percent_of_the_mean_size": 27.7, "mean_absolute_difference_in_changes_between_members_as_percent_of_their_mean_size": 61.1}}}, {"quantity": "energy per atom over the bulk metal, in eV", "methods_and_checks": ["Slab DFT in our DFT code, on the lowest flat and heaped clusters that a search with learned potentials and DFT found. Each semilocal method relaxed those, and any hybrid's or VASP's values are single points. A positive binding is a gain. One that breaks or much stretches a bond of the slab counts as reacted, and is used only where no other was found, or where most clusters react. A cluster is heaped if an atom sits on top of others, or stands over 1.2 Å above one and clearly further from the slab, so an upright one counts. Any other is called flat, and can be tilted, puckered or even three-dimensional. Either may be a saddle. This method missed our own marks against measurements. In r²SCAN+rVV10, dimers' binding on metals had a median error of 47% (0.09 eV; always guessing the measured median gives 34%), too strong in 6 of 14, with the right sign in 10 of 11 changes over 0.1 eV. Lone atoms' binding, nearly all on metals, had a median error of 26% (0.53 eV; always guessing the measured median gives 15%), too strong in 21 of 26, with the right sign in 48 of 62 changes over 0.1 eV. Whether the flat cluster of six is the lower gave the observed wetting in 50 of 59 pairs, and wrongly said 'wets' in 9 and 'does not wet' in 0, while guessing that metals alone are wetted gets 50. No nitride, silica or passivated face was among these. The search can miss a form's lowest cluster, and the slab, its mesh or a sheet's cell can be too small. A search of twice the effort from another seed, on 25 random pairs whose surface mostly stays intact, ended over 0.1 eV lower for 8 of 129 structures and as much higher for 1 (by at most 1.2 eV, or 11% of that one's binding against free atoms). It found 6 forms that the first hadn't, and missed 3. With a denser mesh (and a metal one layer thicker) or a wider sheet, the binding per atom of 12 clusters of four against free atoms moved by at most 0.09 eV (2%). Heaped less flat moved by at most 0.11 eV (10% of its mean size), but for one case whose new search missed the lowest heap, by 2.0 eV."], "members": [{"member": "2 atoms", "note": "A reacted structure lies 2.6 eV lower in r²SCAN+rVV10. Its own record lists doubts.", "r²SCAN+rVV10": 4.05, "rev-vdW-DF2": 3.92}, {"member": "3 atoms", "note": "A reacted structure lies 2.9 eV lower in r²SCAN+rVV10. Its own record lists doubts.", "r²SCAN+rVV10": 3.69, "PBEsol": 3.8, "rev-vdW-DF2": 3.51}, {"member": "4 atoms", "note": "A reacted structure lies 2.9 eV lower in r²SCAN+rVV10. Its own record lists doubts.", "r²SCAN+rVV10": 3.15, "PBEsol": 3.15, "rev-vdW-DF2": 2.93}, {"member": "5 atoms", "note": "Its flat form's atoms differ in height by 1.4 Å, so that form isn't a level layer. A reacted structure lies 2.3 eV lower in r²SCAN+rVV10. Its own record lists doubts.", "r²SCAN+rVV10": 2.94, "PBEsol": 2.91, "rev-vdW-DF2": 2.73}, {"member": "6 atoms", "note": "A reacted structure lies 2.7 eV lower in r²SCAN+rVV10. Its own record lists doubts.", "r²SCAN+rVV10": 2.79, "PBEsol": 2.76, "rev-vdW-DF2": 2.59}], "agreement": {"margin": 0.04, "all methods": {"on_each_member's_sign": {"agree": 5, "disagree": 0}, "on_each_pair's_order": {"agree": 10, "disagree": 0}}, "rev-vdW-DF2 against r²SCAN+rVV10": {"on_each_member's_sign": {"agree": 5, "disagree": 0}, "on_each_pair's_order": {"agree": 10, "disagree": 0}, "mean_difference": -0.188, "mean_absolute_difference_as_percent_of_the_mean_size": 5.7, "mean_absolute_difference_in_changes_between_members_as_percent_of_their_mean_size": 6.4}, "PBEsol against r²SCAN+rVV10": {"on_each_member's_sign": {"agree": 4, "disagree": 0}, "on_each_pair's_order": {"agree": 6, "disagree": 0}, "mean_difference": 0.0125, "mean_absolute_difference_as_percent_of_the_mean_size": 1.4, "mean_absolute_difference_in_changes_between_members_as_percent_of_their_mean_size": 15.5}}}]}